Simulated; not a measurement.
{"material": "P2₁2₁2₁ BaSiO₃(001) on Pm-3m CsPbCl₃(100)", "family": "junctions of semiconductors and insulators", "design": {"substrate": "CsPbCl3", "film": "BaSiO3", "fit": 1}, "method": "One abrupt interface between two stoichiometric slabs in vacuum, at 0 K, with the film strained to the substrate. Indices are on the axes of each space group's standard setting. Each crystal was relaxed beforehand in r²SCAN+rVV10 in VASP. The learned potential PET-MAD ranked its faces and endings, and with D3 chose the arrangement, and but for magnetic metals and some other magnets set the film's thinning and inner displacements and each slab's far face, which DFT holds as they are. r²SCAN+rVV10 in our DFT code (PAW, 480 eV, dipole correction) relaxed up to 6 Å on each side of the interface, and the same atoms of each slab alone, for up to three pairs of endings. The values are those of the pair with the highest work of separation less the cost of its two cuts, which is the potential's less what the bare slabs gain in DFT. Band edges are those of the unstrained bulk crystals in HSE06, plus any spin–orbit shift, lined up by the atoms' potentials in each slab's middle, and followed to the interface along any field there. The spin–orbit shifts of CsPbCl₃ are HSE06's own, on that build. They're how far the whole zone's edges move, against the mean potential, when the coupling is turned on. The spin–orbit shifts of BaSiO₃ are from r²SCAN in VASP.", "check_against_measurements": {"summary": "The valence offsets were compared with published measurements on 103 pairs, whatever face was measured, and the conduction offsets on 40, many of them derived from measured gaps. They were 0.91 and 0.93 eV off (root mean square). Half of the valence offsets were within 0.38 eV, but 19 missed by over 1 eV, and the worst by 3.9 eV. Sorted afterwards, those with a face that is said to be made neutral by a partly filled plane, or with a warning of a field, did no better than predicting no change, and those with a gap of over 6 eV were about 1.2 eV off. The work and the dipole are unchecked. About a fifth of the library was added after this comparison: most of its magnets, ordered alloys and semimetals, every crystal of over 24 atoms, and those with Pr, Nd or a noble gas.", "properties": {"valence offset": {"bar": "missed, with a mean error in a change of 0.92 eV, against a bar of 0.35 and 1.76 for predicting no change", "least_change_taken_as_resolved": "0.95 eV"}, "conduction offset": {"bar": "missed, with a mean error in a change of 0.70 eV, against a bar of 0.35 and 1.42 for predicting no change", "least_change_taken_as_resolved": "0.95 eV"}}}, "warnings": ["Nothing tests how far the two crystals would react in time, or whether this interface could be grown. Other faces, endings or oxygen contents can give very different values."], "caution": "Some of these results are doubtful; see the notes after them.", "substrate": {"formula": "CsPbCl3", "space_group": "Pm-3m", "lattice_lengths_A": [5.625, 5.625, 5.625], "face": "(100)", "cells_in_the_ending": 1, "outer_planes_before_relaxing": "PbCl₂, CsCl at 2.8 Å", "on_the_relaxed_bare_face": "each element's outermost atom lies at a depth of 0.0 Å for Pb, 0.4 Å for Cl and 2.7 Å for Cs", "hse06_gap_eV": 1.34, "r2scan_rvv10_gap_without_spin_orbit_coupling_eV": 2.31, "spin_orbit_coupling_included": true, "bare_ionisation_energy_eV": 4.9, "bare_electron_affinity_eV": 3.56}, "film": {"formula": "BaSiO3", "space_group": "P2_12_12_1", "lattice_lengths_A": [4.569, 5.577, 12.419], "face": "(001)", "cells_in_the_ending": 1, "outer_planes_before_relaxing": "O, Ba at 0.3 Å, SiO at 1.0 Å, O at 1.5 Å", "on_the_relaxed_bare_face": "each element's outermost atom lies at a depth of 0.0 Å for O, 0.3 Å for Ba and 1.1 Å for Si", "note": "The lattice lengths are the unstrained crystal's, and the bare levels the strained film's.", "hse06_gap_eV": 6.46, "r2scan_rvv10_gap_without_spin_orbit_coupling_eV": 5.34, "spin_orbit_coupling_included": true, "bare_ionisation_energy_eV": 6.34, "bare_electron_affinity_eV": -0.12}, "fit": "5 cells of BaSiO₃(001) on 4 of CsPbCl₃(100), with [010] along [010], in 126.6 Å² and 230 atoms; the film is strained by +0.9% and −1.5% in the plane and +0.4% along its normal", "values": {"valence_offset_eV": -2.29, "conduction_offset_eV": 2.83, "work_of_separation_J_per_m2": 0.6, "shortest_distance_across_A": 2.36, "interface_dipole_eV": -0.85, "alignment": "straddling (type I), with the lower conduction edge in CsPbCl₃ and the higher valence edge in CsPbCl₃"}, "standard_errors": {}, "definitions": {"valence_offset_eV": "The film's valence edge less the substrate's.", "conduction_offset_eV": "The film's conduction edge less the substrate's.", "work_of_separation_J_per_m2": "The energy to part the interface into two relaxed slabs, with the film still strained.", "shortest_distance_across_A": "The shortest distance between an atom of the substrate and one of the film.", "interface_dipole_eV": "How far joining raises the film's levels against the substrate's, from where a common vacuum level puts them."}, "search": ["the learned potential PET-MAD, with D3's dispersion, relaxed 32 placings of 2 pairs of endings, and has a work of separation of 0.59 J/m² for this one", "CsPbCl₃ ends, before relaxing and in one cell of its face, in PbCl₂, CsCl at 2.8 Å", "BaSiO₃ ends, before relaxing and in one cell of its face, in O, Ba at 0.3 Å, SiO at 1.0 Å, O at 1.5 Å", "BaSiO₃ is chiral, and the search may have laid it in either hand"], "other_endings": ["in the same DFT with CsPbCl₃ ending in CsCl, PbCl₂ at 2.8 Å, which ranks 0.17 J/m² behind: valence offset −1.79 eV, conduction offset +3.33 eV, dipole −0.01 eV and work of separation 0.43 J/m², with a bare ionisation energy of 4.56 eV for CsPbCl₃ and O–Cs nearest across (its joined cell's furthest atom, of Cl, moved 1.14 Å; less sure, for a field in a slab)"], "bonding": "shortest distance across 2.36 Å (O–Pb, the film's atom first); contacts within 1.17 times their covalent radii and 0.7 Å of both atoms' shortest: O–Pb 2.4 per nm² at 2.36–2.39 Å, Ba–Cl 7.9 per nm² at 3.09–3.61 Å", "structure": {"cell_A": [[5.625, 0.0, 0.0], [0.0, 22.501, 0.0], [0.0, 0.0, 51.84]], "symbols": "Cs Cl Pb Cl Cl Cs Cl Pb Cl Cl Cs Cl Pb Cl Cl Cs Cl Pb Cl Cl Cs Cl Pb Cl Cl Cs Cl Pb Cl Cl Cs Cl Pb Cl Cl Cs Cl Pb Cl Cl Cs Cl Pb Cl Cl Cs Cl Pb Cl Cl Cs Cl Pb Cl Cl Cs Cl Pb Cl Cl Cs Cl Pb Cl Cl Cs Cl Pb Cl Cl Cs Cl Pb Cl Cl Cs Cl Pb Cl Cl O Ba O Si O O Si O Ba O O Ba O Si O O Si O Ba O O Ba O Si O O Si O Ba O O Ba O Si O O Si O Ba O O Ba O Si O O Si O Ba O O Ba O Si O O Si O Ba O O Ba O Si O O Si O Ba O O Ba O Si O O Si O Ba O O Ba O Si O O Si O Ba O O Ba O Si O O Si O Ba O O Ba O Si O O Si O Ba O O Ba O Si O O Si O Ba O O Ba O Si O O Si O Ba O O Ba O Si O O Si O Ba O O Ba O Si O O Si O Ba O", "substrate_atoms": 80, "positions_from_the_learned_potential_A": [[5.62, 22.5, 7.14], [2.78, 2.8, 6.6], [2.8, 2.81, 9.37], [5.62, 2.8, 9.51], [2.79, 0.0, 9.5], [0.0, 0.0, 12.29], [2.81, 2.81, 12.29], [2.81, 2.81, 15.11], [0.0, 2.81, 15.11], [2.81, 0.0, 15.11], [0.0, 0.0, 17.92], [2.81, 2.81, 17.92], [2.81, 2.81, 20.73], [0.0, 2.81, 20.73], [2.81, 0.0, 20.73], [5.57, 22.38, 23.24], [2.62, 2.41, 23.57], [2.81, 2.2, 26.46], [5.62, 1.74, 26.19], [3.08, 21.87, 26.73], [5.62, 5.62, 7.14], [2.78, 8.43, 6.6], [2.8, 8.44, 9.37], [5.62, 8.42, 9.51], [2.79, 5.63, 9.5], [0.0, 5.63, 12.29], [2.81, 8.44, 12.29], [2.81, 8.44, 15.11], [0.0, 8.44, 15.11], [2.81, 5.63, 15.11], [0.0, 5.63, 17.92], [2.81, 8.44, 17.92], [2.81, 8.44, 20.73], [0.0, 8.44, 20.73], [2.81, 5.63, 20.73], [0.8, 5.63, 24.03], [2.79, 8.71, 23.68], [2.76, 9.12, 26.75], [0.15, 8.68, 26.09], [3.87, 4.91, 26.43], [5.62, 11.25, 7.14], [2.78, 14.05, 6.6], [2.8, 14.07, 9.37], [5.62, 14.05, 9.51], [2.79, 11.25, 9.5], [0.0, 11.25, 12.29], [2.81, 14.06, 12.29], [2.81, 14.06, 15.11], [0.0, 14.06, 15.11], [2.81, 11.25, 15.11], [0.0, 11.25, 17.92], [2.81, 14.06, 17.92], [2.81, 14.06, 20.73], [0.0, 14.06, 20.73], [2.81, 11.25, 20.73], [5.58, 11.1, 23.35], [2.93, 14.54, 23.5], [2.67, 14.57, 26.41], [0.32, 13.48, 25.91], [3.28, 11.64, 26.23], [5.62, 16.87, 7.14], [2.78, 19.68, 6.6], [2.8, 19.69, 9.37], [5.62, 19.67, 9.51], [2.79, 16.88, 9.5], [0.0, 16.88, 12.29], [2.81, 19.69, 12.29], [2.81, 19.69, 15.11], [0.0, 19.69, 15.11], [2.81, 16.88, 15.11], [0.0, 16.88, 17.92], [2.81, 19.69, 17.92], [2.81, 19.69, 20.73], [0.0, 19.69, 20.73], [2.81, 16.88, 20.73], [5.6, 16.91, 22.98], [2.91, 19.53, 23.5], [2.69, 19.18, 26.42], [0.2, 20.06, 25.92], [1.0, 16.79, 26.15], [3.47, 21.57, 45.24], [5.01, 19.39, 44.96], [0.78, 21.57, 44.46], [2.33, 21.87, 44.19], [2.38, 19.0, 43.81], [2.72, 21.26, 42.67], [2.87, 19.64, 42.35], [4.44, 19.34, 42.16], [0.16, 21.64, 41.49], [1.88, 19.3, 41.14], [4.66, 21.46, 39.11], [2.97, 19.19, 38.79], [1.62, 21.52, 38.19], [0.08, 21.18, 37.93], [5.6, 19.56, 37.56], [5.23, 21.81, 36.46], [5.12, 18.93, 36.09], [3.57, 19.21, 35.83], [2.23, 21.41, 35.24], [0.53, 19.25, 34.91], [3.35, 21.56, 32.79], [5.03, 19.44, 32.53], [0.74, 21.59, 32.09], [2.25, 21.9, 31.68], [2.45, 18.96, 31.26], [2.57, 21.25, 30.17], [2.9, 19.68, 29.82], [4.47, 19.47, 29.59], [0.21, 21.82, 28.62], [1.91, 19.23, 28.63], [3.47, 3.57, 45.24], [5.01, 1.39, 44.96], [0.78, 3.57, 44.46], [2.33, 3.87, 44.19], [2.38, 1.0, 43.81], [2.72, 3.26, 42.67], [2.87, 1.64, 42.35], [4.44, 1.34, 42.16], [0.16, 3.64, 41.49], [1.88, 1.29, 41.14], [4.66, 3.46, 39.11], [2.97, 1.19, 38.79], [1.62, 3.51, 38.19], [0.08, 3.18, 37.93], [5.6, 1.56, 37.56], [5.23, 3.81, 36.46], [5.12, 0.93, 36.09], [3.57, 1.21, 35.83], [2.23, 3.41, 35.24], [0.53, 1.25, 34.91], [3.3, 3.55, 32.93], [5.02, 1.37, 32.54], [0.72, 3.57, 31.93], [2.28, 3.9, 31.75], [2.35, 1.01, 31.29], [2.85, 3.31, 30.31], [2.92, 1.71, 29.89], [4.45, 1.34, 29.66], [0.06, 3.74, 28.95], [1.9, 1.56, 28.67], [3.47, 8.07, 45.24], [5.01, 5.89, 44.96], [0.78, 8.07, 44.46], [2.33, 8.37, 44.19], [2.38, 5.5, 43.81], [2.72, 7.76, 42.67], [2.87, 6.14, 42.35], [4.44, 5.84, 42.16], [0.16, 8.14, 41.49], [1.88, 5.8, 41.14], [4.66, 7.96, 39.11], [2.97, 5.69, 38.79], [1.62, 8.01, 38.19], [0.08, 7.68, 37.93], [5.6, 6.06, 37.56], [5.23, 8.31, 36.46], [5.12, 5.43, 36.09], [3.57, 5.71, 35.83], [2.23, 7.91, 35.24], [0.53, 5.75, 34.91], [3.32, 8.11, 32.9], [5.0, 5.84, 32.59], [0.72, 8.08, 31.96], [2.27, 8.39, 31.72], [2.38, 5.54, 31.49], [2.76, 7.75, 30.26], [2.8, 6.1, 29.97], [4.35, 5.8, 29.77], [0.04, 7.95, 29.18], [1.66, 5.81, 28.9], [3.47, 12.57, 45.24], [5.01, 10.39, 44.96], [0.78, 12.57, 44.46], [2.33, 12.87, 44.19], [2.38, 10.0, 43.81], [2.72, 12.26, 42.67], [2.87, 10.64, 42.35], [4.44, 10.34, 42.16], [0.16, 12.64, 41.49], [1.88, 10.3, 41.14], [4.66, 12.46, 39.11], [2.97, 10.19, 38.79], [1.62, 12.52, 38.19], [0.08, 12.18, 37.93], [5.6, 10.56, 37.56], [5.23, 12.81, 36.46], [5.12, 9.93, 36.09], [3.57, 10.21, 35.83], [2.23, 12.41, 35.24], [0.53, 10.25, 34.91], [3.24, 12.52, 32.8], [5.0, 10.37, 32.57], [0.67, 12.58, 31.79], [2.24, 12.84, 31.59], [2.37, 10.01, 31.34], [2.69, 12.19, 30.11], [2.86, 10.56, 29.85], [4.41, 10.27, 29.62], [0.08, 12.51, 28.87], [1.83, 10.11, 28.68], [3.47, 17.07, 45.24], [5.01, 14.89, 44.96], [0.78, 17.07, 44.46], [2.33, 17.37, 44.19], [2.38, 14.5, 43.81], [2.72, 16.76, 42.67], [2.87, 15.14, 42.35], [4.44, 14.84, 42.16], [0.16, 17.14, 41.49], [1.88, 14.8, 41.14], [4.66, 16.96, 39.11], [2.97, 14.69, 38.79], [1.62, 17.02, 38.19], [0.08, 16.68, 37.93], [5.6, 15.06, 37.56], [5.23, 17.31, 36.46], [5.12, 14.43, 36.09], [3.57, 14.71, 35.83], [2.23, 16.91, 35.24], [0.53, 14.75, 34.91], [3.28, 17.0, 32.82], [5.01, 14.85, 32.53], [0.73, 17.05, 31.76], [2.3, 17.35, 31.61], [2.43, 14.45, 31.25], [2.82, 16.7, 30.14], [2.92, 15.08, 29.79], [4.46, 14.77, 29.52], [0.09, 17.19, 29.08], [1.86, 14.73, 28.63]], "relaxed_positions_A": [[5.62, 22.5, 7.14], [2.78, 2.8, 6.6], [2.8, 2.81, 9.37], [5.62, 2.8, 9.51], [2.79, 0.0, 9.5], [0.0, 0.0, 12.29], [2.81, 2.81, 12.29], [2.81, 2.81, 15.11], [0.0, 2.81, 15.11], [2.81, 0.0, 15.11], [0.0, 0.0, 17.92], [2.81, 2.81, 17.92], [2.81, 2.81, 20.73], [0.0, 2.81, 20.73], [2.81, 0.0, 20.73], [5.56, 22.37, 23.22], [2.64, 2.39, 23.6], [2.83, 2.2, 26.44], [5.64, 1.75, 26.17], [3.09, 21.88, 26.7], [5.62, 5.62, 7.14], [2.78, 8.43, 6.6], [2.8, 8.44, 9.37], [5.62, 8.42, 9.51], [2.79, 5.63, 9.5], [0.0, 5.63, 12.29], [2.81, 8.44, 12.29], [2.81, 8.44, 15.11], [0.0, 8.44, 15.11], [2.81, 5.63, 15.11], [0.0, 5.63, 17.92], [2.81, 8.44, 17.92], [2.81, 8.44, 20.73], [0.0, 8.44, 20.73], [2.81, 5.63, 20.73], [0.76, 5.65, 23.96], [2.82, 8.72, 23.71], [2.77, 9.11, 26.71], [0.15, 8.75, 26.07], [3.91, 4.93, 26.41], [5.62, 11.25, 7.14], [2.78, 14.05, 6.6], [2.8, 14.07, 9.37], [5.62, 14.05, 9.51], [2.79, 11.25, 9.5], [0.0, 11.25, 12.29], [2.81, 14.06, 12.29], [2.81, 14.06, 15.11], [0.0, 14.06, 15.11], [2.81, 11.25, 15.11], [0.0, 11.25, 17.92], [2.81, 14.06, 17.92], [2.81, 14.06, 20.73], [0.0, 14.06, 20.73], [2.81, 11.25, 20.73], [5.59, 11.13, 23.3], [2.94, 14.51, 23.51], [2.7, 14.56, 26.39], [0.36, 13.48, 25.88], [3.33, 11.64, 26.25], [5.62, 16.87, 7.14], [2.78, 19.68, 6.6], [2.8, 19.69, 9.37], [5.62, 19.67, 9.51], [2.79, 16.88, 9.5], [0.0, 16.88, 12.29], [2.81, 19.69, 12.29], [2.81, 19.69, 15.11], [0.0, 19.69, 15.11], [2.81, 16.88, 15.11], [0.0, 16.88, 17.92], [2.81, 19.69, 17.92], [2.81, 19.69, 20.73], [0.0, 19.69, 20.73], [2.81, 16.88, 20.73], [5.61, 16.91, 22.95], [2.91, 19.54, 23.51], [2.7, 19.18, 26.4], [0.22, 20.05, 25.9], [1.03, 16.79, 26.12], [3.47, 21.55, 45.2], [5.0, 19.37, 44.91], [0.77, 21.56, 44.42], [2.32, 21.86, 44.14], [2.38, 18.99, 43.76], [2.71, 21.24, 42.62], [2.87, 19.62, 42.3], [4.44, 19.33, 42.12], [0.16, 21.63, 41.44], [1.88, 19.28, 41.1], [4.66, 21.45, 39.07], [2.97, 19.18, 38.74], [1.62, 21.5, 38.15], [0.07, 21.17, 37.88], [5.6, 19.55, 37.51], [5.23, 21.8, 36.42], [5.12, 18.92, 36.05], [3.57, 19.2, 35.78], [2.22, 21.4, 35.2], [0.52, 19.24, 34.87], [3.38, 21.56, 32.76], [5.03, 19.43, 32.49], [0.76, 21.59, 32.14], [2.25, 21.89, 31.67], [2.44, 18.96, 31.24], [2.54, 21.26, 30.16], [2.88, 19.68, 29.8], [4.45, 19.49, 29.57], [0.21, 21.83, 28.56], [1.88, 19.24, 28.61], [3.47, 3.55, 45.2], [5.0, 1.37, 44.91], [0.77, 3.56, 44.42], [2.32, 3.86, 44.14], [2.38, 0.99, 43.76], [2.71, 3.24, 42.62], [2.87, 1.62, 42.3], [4.44, 1.33, 42.12], [0.16, 3.63, 41.44], [1.88, 1.28, 41.1], [4.66, 3.45, 39.07], [2.97, 1.17, 38.74], [1.62, 3.5, 38.15], [0.07, 3.17, 37.88], [5.6, 1.55, 37.51], [5.23, 3.8, 36.42], [5.12, 0.92, 36.05], [3.57, 1.2, 35.78], [2.22, 3.4, 35.2], [0.52, 1.24, 34.87], [3.32, 3.56, 32.9], [5.02, 1.36, 32.5], [0.72, 3.56, 31.94], [2.28, 3.89, 31.73], [2.34, 1.01, 31.29], [2.82, 3.31, 30.28], [2.89, 1.7, 29.87], [4.43, 1.34, 29.63], [0.06, 3.73, 28.93], [1.86, 1.53, 28.66], [3.47, 8.05, 45.2], [5.0, 5.87, 44.91], [0.77, 8.06, 44.42], [2.32, 8.36, 44.14], [2.38, 5.49, 43.76], [2.71, 7.74, 42.62], [2.87, 6.12, 42.3], [4.44, 5.83, 42.12], [0.16, 8.13, 41.44], [1.88, 5.78, 41.1], [4.66, 7.95, 39.07], [2.97, 5.67, 38.74], [1.62, 8.0, 38.15], [0.07, 7.67, 37.88], [5.6, 6.05, 37.51], [5.23, 8.3, 36.42], [5.12, 5.42, 36.05], [3.57, 5.7, 35.78], [2.22, 7.9, 35.2], [0.52, 5.74, 34.87], [3.32, 8.11, 32.86], [5.0, 5.83, 32.55], [0.71, 8.08, 31.95], [2.27, 8.39, 31.7], [2.36, 5.53, 31.45], [2.74, 7.75, 30.23], [2.79, 6.1, 29.93], [4.35, 5.8, 29.75], [0.04, 7.95, 29.14], [1.66, 5.81, 28.87], [3.47, 12.55, 45.2], [5.0, 10.37, 44.91], [0.77, 12.56, 44.42], [2.32, 12.86, 44.14], [2.38, 9.99, 43.76], [2.71, 12.24, 42.62], [2.87, 10.62, 42.3], [4.44, 10.33, 42.12], [0.16, 12.63, 41.44], [1.88, 10.28, 41.1], [4.66, 12.45, 39.07], [2.97, 10.17, 38.74], [1.62, 12.5, 38.15], [0.07, 12.17, 37.88], [5.6, 10.55, 37.51], [5.23, 12.8, 36.42], [5.12, 9.92, 36.05], [3.57, 10.2, 35.78], [2.22, 12.4, 35.2], [0.52, 10.24, 34.87], [3.25, 12.52, 32.77], [4.99, 10.37, 32.52], [0.67, 12.58, 31.8], [2.24, 12.84, 31.57], [2.36, 10.01, 31.31], [2.68, 12.19, 30.09], [2.85, 10.56, 29.82], [4.41, 10.26, 29.6], [0.08, 12.5, 28.83], [1.82, 10.12, 28.66], [3.47, 17.05, 45.2], [5.0, 14.87, 44.91], [0.77, 17.06, 44.42], [2.32, 17.36, 44.14], [2.38, 14.49, 43.76], [2.71, 16.74, 42.62], [2.87, 15.12, 42.3], [4.44, 14.83, 42.12], [0.16, 17.13, 41.44], [1.88, 14.78, 41.1], [4.66, 16.95, 39.07], [2.97, 14.68, 38.74], [1.62, 17.0, 38.15], [0.07, 16.67, 37.88], [5.6, 15.05, 37.51], [5.23, 17.3, 36.42], [5.12, 14.42, 36.05], [3.57, 14.7, 35.78], [2.22, 16.9, 35.2], [0.52, 14.74, 34.87], [3.28, 17.0, 32.79], [5.0, 14.85, 32.49], [0.72, 17.05, 31.74], [2.29, 17.35, 31.58], [2.42, 14.46, 31.23], [2.8, 16.71, 30.11], [2.9, 15.08, 29.77], [4.45, 14.77, 29.5], [0.08, 17.19, 29.04], [1.84, 14.73, 28.61]], "largest_force_eV_per_A": 0.047}, "notes_on_the_results": {"warnings": ["The slab of CsPbCl₃ carries a field, by which its levels are put 0.14 eV higher at the interface than in its middle. The values are less sure for that.", "The joined cell has rearranged, moving an atom of Cl in CsPbCl₃ by 1.8 Å, and another search could end elsewhere.", "The crystals have begun to react or mix, and the values include that. These atoms have lost at least half of their shortest bonds to their own crystal, and are bonded to the other: 1 Cl of CsPbCl₃ (from Pb to Ba).", "The comparison with measurements had no search of the whole zone, and took every spin–orbit shift from r²SCAN, so it doesn't test how the edges of CsPbCl₃ are found here."]}, "run_times": ["structure search with the learned potential PET-MAD and D3 (230 atoms): 1,049 s on 16 vCPUs (AMD EPYC).", "r²SCAN+rVV10 potentials and edges of a bulk crystal in our DFT code, 2 runs (5 to 20 atoms): 5 to 14 s each on 16 vCPUs (AMD EPYC).", "HSE06 band edges of a bulk crystal in our DFT code, 2 runs (5 to 20 atoms): 9 to 12 s each on 16 vCPUs (AMD EPYC).", "r²SCAN+rVV10 relaxation of a slab in our DFT code, 2 runs (230 atoms): 597 to 1,237 s each on 60 vCPUs (Intel Xeon).", "r²SCAN+rVV10 single point of a slab in our DFT code, 2 runs (230 atoms): 317 to 328 s each on 60 vCPUs (Intel Xeon).", "r²SCAN+rVV10 relaxation of a slab in our DFT code, 3 runs (80 to 150 atoms): 155 to 396 s each on 16 vCPUs (Intel Xeon).", "r²SCAN+rVV10 single point of a slab in our DFT code, 3 runs (80 to 150 atoms): 71 to 314 s each on 16 vCPUs (Intel Xeon).", "HSE06 band edges of CsPbCl₃, at listed points and over the zone, in our DFT code (5 atoms): 10 s on 16 vCPUs (AMD EPYC).", "HSE06 band edges of CsPbCl₃ over the zone, without and with spin–orbit coupling, each started from r²SCAN, in our DFT code (5 atoms): 109 s on 16 vCPUs (Intel Xeon).", "HSE06 band edges of BaSiO₃, at listed points and over the zone, in our DFT code (20 atoms): 25 s on 16 vCPUs (Intel Xeon)."]}